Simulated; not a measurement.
{"formula": "Cs2LaF6", "space_group": "P-62m", "property": "magnetic ground state among collinear orders", "method": {"name": "r²SCAN", "program": "dft", "known_error": "On oxides and halides that come out as metals without a U in our tests, it told rightly whether a magnet has a net moment or is an antiferromagnet in 25 of 44, and gave moments to 32 of 38 that have no magnetic order. Its competing phases and elements may have used any of our builds. Put on one zero, their energies agreed within 0.13 meV per atom in nine of ten, but about one magnetic run in fifty ended in another state."}, "notes": ["The moments are spins alone, and a site's is that within a sphere whose radius is about 0.4 of its atom's shortest bond.", "A label such as F1 counts that element's sites, in the structure's order.", "r²SCAN can give a metal moments that are too large, or that the real one lacks, and can choose the wrong order."], "caution": "Some of these results are doubtful; see the notes after them.", "values": {"magnetic_order": "ferromagnetic", "kind_of_order_is_decided_in_this_method": false, "net_moment_μB_per_formula_unit": 1.0, "magnetisation_T": 0.065, "site_moments_μB": {"F1": 0.14, "F2": 0.2}, "spin_polarisation_at_fermi_level_percent": -100, "whole_band_gap_of_the_insulating_spin_eV": 7.64, "list_of_orders": [{"order": "parallel spins", "energy_meV_per_magnetic_atom": 0}, {"order": "spins opposed in 2/3 of the F1–F2 pairs at 3.84 Å, none of the F2–F2 pairs at 3.90 Å and none at 4.17 Å", "energy_meV_per_magnetic_atom": 1.3}, {"order": "spins opposed in all of the F1–F2 pairs at 3.84 Å, none of the F2–F2 pairs at 3.90 Å and 2/3 at 4.17 Å", "energy_meV_per_magnetic_atom": 9.0}]}, "structure": {"cell": {"a": 7.289, "c": 3.896}, "sites": [["Cs", "2c", "1/3", "2/3", 0], ["La", "1b", 0, 0, 0.5], ["F", "3f", 0.2155, 0, 0], ["F", "3g", 0.6693, 0, 0.5]], "relaxed_in": "r²SCAN", "starting_structure": "a guess, made by putting other elements into another crystal's structure, and relaxing or resizing it with learned potentials"}, "ground_state": {"method": "r²SCAN", "program": "dft", "energy_above_hull_meV_per_atom": 65}, "notes_on_the_results": {"notes": ["By their coarse meshes of k-points, the list's energies can be several meV off.", "The polarisation is averaged over about 0.1 eV, and is negative since it favours the minority spin.", "The magnetic order is undecided, since the lowest states are too close to rank with confidence. One of them has opposed spins and no net moment, and the values are for another.", "This is the lowest state found from nine collinear starts. The list's distances and energies, per F, are from rougher runs with fewer k-points, on the structure relaxed from parallel spins. With the two compared states relaxed and with the full k-points, the best other state lies 1.2 meV per F higher. The list leaves out further states, from +9.5 up.", "It is a half-metal, with its gap in the majority spin. The crystal's carriers and moments are those of holes in its anions' p bands. A functional without exact exchange spreads such holes too far, and so can a hybrid on the same symmetric structure. A real crystal would probably trap them, on single anions or in bonds between two, and not be a magnetic metal."]}}